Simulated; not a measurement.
{"reaction": "TaCl5 + SiCl3 → TaCl4 + SiCl4", "what": "Abstraction in the gas: SiCl3 takes Cl from Ta.", "about": "One reaction of two uncharged molecules in the gas. The first is a precursor for atomic layer or chemical vapour deposition, a fragment of one or the product of its earlier exchanges, and the other a co-reactant, etchant, by-product or radical that it may meet. Such reactions run where doses overlap, and are only analogues of those on a surface. The reaction was listed by rule, so the same pair may react faster in another way, and its molecules may never have been made. Each is taken as a monomer, though some, such as BH3 and many of Al's, dimerise. Formulas show which atoms are joined, and no multiple bonds.", "method": {"program": "PySCF 2.15.1, in Gaussian basis sets with density fitting. Elements beyond Kr have scalar-relativistic core potentials, and lighter ones no relativity.", "search": "The learned potential OrbMol-v2 searched each molecule's shapes, conformers and spins. It sought the path from random guesses with the bonds half made, and by drawing the free molecules together, and followed each saddle down on both sides. Isomers of one complex are taken to interconvert freely.", "structures": "The lowest few forms of each molecule and the lowest path's saddles were relaxed in ωB97X-D3(BJ), in def2-TZVP with def2-SVP on C and H. So were that path's intermediates, and the reactants' complex and the deepest one where the potential binds them by over 34 kJ/mol, in one whole spin. That functional also gave the harmonic vibrations (by finite differences), the dipoles, the Mayer bond orders and the Hirshfeld charges, whose free atoms are spherical, spin-restricted Hartree–Fock ones.", "energies": "Single points on those structures in def2-TZVPD, with no counterpoise correction. ωB97M-V is the main method, and each molecule has the spin that is lowest in it. Open shells are unrestricted, and so is a singlet saddle, pair's complex or molecule with a partly filled d shell, where ωB97X-D3(BJ) finds that lower. Those states were tested for stability only in that functional, from which the others start. The d⁰ molecules of Cr, Ru and Os were tested too, unless a doubt says otherwise, but are taken as open shells only where all four functionals prefer that by 8 kJ/mol or more, since exact exchange favours it. Other singlet molecules are restricted and untested. r²SCAN has no exact exchange, and usually puts barriers too low. Spin–orbit coupling is left out, but for the levels of free O, OH and halogen atoms, which are from separate first-order PBE0 runs in our DFT code.", "CCSD(T)": "On restricted Hartree–Fock orbitals with a frozen core, in def2-TZVPP, plus MP2's change on going to def2-QZVPP. It isn't extrapolated to a complete basis. Transition metals' outer s and p shells, and the d shells of Ga to Br and In to I, are correlated in these valence bases with no counterpoise correction, which overbinds their saddles and complexes (by up to 26 kJ/mol, or 39%, in a few tests in MP2).", "thermal_terms": "Ideal gases at 1 bar, of rigid rotors with unscaled harmonic vibrations, each in one conformer. The entropy of modes under about 100 cm⁻¹ is damped by Grimme's formula. All the methods share these terms.", "rates": "Transition-state theory from the free reactants over each saddle, with Eckart's tunnelling. That is in series with their meeting, as hard spheres 5 Å across, and with the products' parting, by detailed balance with such a meeting (or for a single product, with its falling apart at kT/h). They're forward rates, in the limit of high pressure, with any complex in a steady state. An error of 10 kJ/mol changes one eightfold at 300 °C. The shared entropies' error can be tenfold too, and isn't in the spread."}, "known_errors": ["Against measurements on small molecules, ωB97M-V missed three of our five marks. Its reaction enthalpies are off by 7 kJ/mol on average (8%) in 27 cases with no transition metal, which passed, and by 20 (24%) in 14 with one, which missed. Its 16 rates of abstraction are off threefold on average, which passed. Its 12 other rates are off twentyfold, and their changes between like cases by 106%, which missed. The worst are its only two of transition metals: Ti(NMe2)4 with NH3 is ten million times too slow, for no known reason, and Fe(CO)4 with H2, which changes spin, 20,000 times too fast. Its 20 activation energies are off by 7 kJ/mol (42%), which missed. In that order CCSD(T), which lacks that Ti case, is off by 6%, 16%, elevenfold, eightfold and 21%. Four more cases have no calculated rate. Nearly all the rates are of silanes and germanes, and none is of Mo, W, Ru, Rh or Ir, nor of an exchange between centres, a silylation, an addition to an oxo or a transfer of O.", "In 47 random cases with a rate, most of them small, a separate search from other random starts gave one over ten times higher in 1 (2%), by 300,000 times, and over ten times lower in 2.", "DFT refines only the potential's lowest saddle for a stage, unless that fails. "], "molecules": {"TaCl5": {"spin": "singlet", "reacting_bonds": ["Ta–Cl 2.27 Å, order 1.22"], "charges_e": ["Ta +0.61"], "dipole_D": 0.0, "symmetry_number": 6}, "SiCl3": {"spin": "doublet", "dipole_D": 0.59, "symmetry_number": 3}, "TaCl4": {"spin": "doublet", "charges_e": ["Ta +0.54"], "dipole_D": 0.01, "symmetry_number": 4}, "SiCl4": {"spin": "singlet", "reacting_bonds": ["Si–Cl 2.02 Å, order 1.25"], "charges_e": ["Si +0.34"], "dipole_D": 0.01, "symmetry_number": 12}}, "reaction_enthalpy_at_298_K_kJ_mol": {"ωB97M-V": -122.7, "PW6B95-D3(BJ)": -95.9, "PBE0-D3(BJ)": -95.8, "r²SCAN-D4": -79.0, "CCSD(T)": -105.1, "range": "43.7 kJ/mol, 44% of their mean size", "signs": "agree"}, "of_which_zero_point_kJ_mol": 1.4, "reaction_entropy_at_298_K_J_mol_K": -3.9, "ωB97M-V_reaction_free_energy_at_1_bar_kJ_mol": {"100 °C": -121.1, "200 °C": -120.5, "300 °C": -119.8, "400 °C": -119.0}, "paths": [{"whole_spin": "doublet", "tries": 80, "path": "The lowest found. A lower one may exist.", "stages": [{"no_barrier": "On the potential the free reactants can fall together into the products' complex with no barrier. ωB97X-D3(BJ) single points at 18 places on that approach, from +1 to -126 kJ/mol over those molecules in their lowest spins, show none over 4 kJ/mol, though one between two of them wouldn't show, and that functional and basis tend to bind more than ωB97M-V does."}], "lowest_complexes_found": [{"what": "the products' complex", "enthalpy_over_the_free_reactants_at_298_K_kJ_mol": {"ωB97M-V": -111.8, "PW6B95-D3(BJ)": -88.4, "PBE0-D3(BJ)": -81.6, "r²SCAN-D4": -57.5, "range": "54.3 kJ/mol, 64% of their mean size", "signs": "agree"}, "entropy_at_298_K_J_mol_K": -162.5, "parting": ["Ta–Cl 2.85 Å, order 0.21"], "forming": ["Si–Cl 2.05 Å, order 1.12"], "other_bonds_between_the_two": ["Ta–Cl 2.84 Å, order 0.21"], "charge_on_the_first_reactants_atoms_e": -0.28, "spin_on_them": 0.96}]}], "rates": {"no_saddle": "The methods enter only by the reaction's free energy, so their agreement says nothing of the rate's error.", "°C": [100, 200, 300, 400], "log10_rate_constant_cm3_per_molecule_and_s": {"hard spheres": [-9.7, -9.6, -9.6, -9.5]}, "ωB97M-V_log10_chance_per_collision": [0.0, 0.0, 0.0, 0.0], "ωB97M-V_limited_at_300_°C_by": "the reactants' meeting, so this is only a ceiling, and the need to line up can make the real rate far lower"}, "doubts": ["An open 5d shell has strong spin–orbit coupling, which is left out, and can move these energies by tens of kJ/mol."], "run_times": ["search over shapes, conformers and spins, with the learned potential OrbMol-v2, 4 runs (4 to 6 atoms): 10 to 21 s each on 4 vCPUs (AMD EPYC, Intel Xeon).", "ωB97X-D3(BJ) relaxations and vibrations, and single points in four functionals, in PySCF, 2 runs (5 to 6 atoms): 105 to 623 s each on 8 vCPUs (AMD EPYC).", "ωB97X-D3(BJ) relaxations and vibrations, and single points in four functionals, in PySCF (4 atoms): 217 s on 4 vCPUs (AMD EPYC).", "ωB97X-D3(BJ) relaxations and vibrations, and single points in four functionals, in PySCF (5 atoms): 549 s on 16 vCPUs (AMD EPYC).", "search for a reaction's path, with the learned potential OrbMol-v2 (10 atoms): 211 s on 16 vCPUs (AMD EPYC).", "ωB97X-D3(BJ) single points along a path, in PySCF (10 atoms): 2,755 s on 16 vCPUs (Intel Xeon).", "ωB97X-D3(BJ) relaxation of a complex, its vibrations, and single points in four functionals, in PySCF (10 atoms): 4,194 s on 16 vCPUs (Intel Xeon).", "CCSD(T) in a triple-zeta basis, and MP2 in that and a quadruple-zeta one, in PySCF, 2 runs (5 to 6 atoms): 460 to 1,364 s each on 16 vCPUs (AMD EPYC).", "CCSD(T) in a triple-zeta basis, and MP2 in that and a quadruple-zeta one, in PySCF, 2 runs (4 to 5 atoms): 164 to 302 s each on 8 vCPUs (AMD EPYC)."]}